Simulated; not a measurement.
{"formula": "CdGaSbSe", "space_group": "R3m", "property": "Seebeck coefficient against doping and temperature", "of": {"carriers": "holes"}, "method": {"name": "Boltzmann equation at a constant relaxation time, on HSE06's bands with spin–orbit coupling, as our own script fitted them to its levels and r²SCAN's", "program": "The DFT code and BoltzTraP2 26.3.1", "known_error": "In our tests on 16 doped crystals with gaps under 1 eV in r²SCAN, it missed 66 measured coefficients by 20 μV/K in the median, and nine in ten by under 70."}, "notes": ["BoltzTraP2 interpolated the bands from 157 k-points that symmetry leaves distinct, and misses further points near the edges by about 1 meV.", "Each mass is that of one parabolic band with as many holes and the same conductivity or Seebeck coefficient.", "The values without an axis are for grains of all orientations side by side.", "While one sign of carrier conducts, the coefficient depends on how the relaxation time changes with energy, and not on its length. The second set of values has scattering in proportion to the density of states, which in doped crystals missed measurements by more, nearly always falling short, and sometimes had the wrong sign.", "The highest power factor is sought among the dopings of 10¹⁷ to 10²¹ per cm³ that give the coefficient the carriers' own sign, and leave the Fermi level within 0.5 eV of the gap.", "Doping only moves the Fermi level in the static crystal's bands, which is crude at 10²¹ per cm³. Phonon drag and polarons are left out, and whether the crystal can be so doped or so heated isn't calculated.", "The remaining notes are on the crystal's structure and ground state.", "Without spin–orbit coupling, a narrow gap in r²SCAN+rVV10 of a compound of Sb, Te, Hg or Tl can be too wide as well as too narrow.", "With spin–orbit coupling a gap in r²SCAN+rVV10 is usually too narrow, so it needn't be nearer the real one than the gap without."], "caution": "Some of these results are doubtful; see the notes after them.", "structure": {"cell": {"a": 4.305, "c": 21.238}, "sites": [["Cd", "3a", 0, 0, 0], ["Ga", "3a", 0, 0, 0.4956], ["Sb", "3a", 0, 0, 0.8692], ["Se", "3a", 0, 0, 0.3799]], "relaxed_in": "r²SCAN+rVV10", "starting_structure": "a guess, made by putting other elements into a structure that a learned potential had relaxed, and scaling its cell"}, "values": {"net_doping_per_cm3": [1e+18, 1e+19, 1e+20, 1e+21], "seebeck_coefficient_microvolt_per_K": {"300 K": [312, 142, 58, null], "600 K": [431, 244, 112, null], "900 K": [484, 319, 160, null]}, "seebeck_coefficient_with_scattering_by_density_of_states_microvolt_per_K": {"300 K": [238, 74, 4, null], "600 K": [341, 154, 28, null], "900 K": [252, 216, 64, null]}, "seebeck_coefficient_by_axis_microvolt_per_K": {"a": {"300 K": [311, 141, 58, null], "600 K": [430, 244, 111, null], "900 K": [493, 318, 159, null]}, "c": {"300 K": [333, 161, 58, null], "600 K": [452, 263, 123, null], "900 K": [317, 339, 180, null]}}, "conductivity_over_relaxation_time_1e18_per_ohm_m_s": {"300 K": [0.16, 1.4, 7.8, null], "600 K": [0.11, 1.0, 7.3, null], "900 K": [0.088, 0.82, 6.6, null]}, "conductivity_over_relaxation_time_by_axis_1e18_per_ohm_m_s": {"a": {"300 K": [0.23, 2.0, 11, null], "600 K": [0.16, 1.5, 10, null], "900 K": [0.13, 1.2, 9.4, null]}, "c": {"300 K": [0.015, 0.14, 0.99, null], "600 K": [0.012, 0.12, 0.93, null], "900 K": [0.013, 0.1, 0.88, null]}}, "undoped_seebeck_coefficient_microvolt_per_K": {"600 K": -284, "900 K": -220}, "undoped_seebeck_coefficient_with_scattering_by_density_of_states_microvolt_per_K": {"600 K": -598, "900 K": -414}, "undoped_seebeck_coefficient_by_axis_microvolt_per_K": {"a": {"600 K": -132, "900 K": -103}, "c": {"600 K": -690, "900 K": -500}}, "undoped_conductivity_over_relaxation_time_1e18_per_ohm_m_s": {"600 K": 0.0014, "900 K": 0.029}, "undoped_conductivity_over_relaxation_time_by_axis_1e18_per_ohm_m_s": {"a": {"600 K": 0.0016, "900 K": 0.031}, "c": {"600 K": 0.0012, "900 K": 0.026}}, "undoped_carriers_of_each_sign_per_cm3": {"600 K": 3500000000000000.0, "900 K": 8.5e+16}, "fermi_level_below_the_valence_band_top_eV": {"300 K": [-0.03, 0.05, 0.2, null], "600 K": [-0.13, 0.0, 0.17, null], "900 K": [-0.26, -0.08, 0.14, null]}, "conductivity_mass_in_electron_masses": {"300 K": [0.17, 0.21, 0.36, null], "600 K": [0.25, 0.27, 0.39, null], "900 K": [0.33, 0.34, 0.43, null]}, "seebeck_mass_in_electron_masses": {"300 K": [0.24, 0.26, 0.42, null], "600 K": [0.31, 0.32, 0.44, null], "900 K": [0.38, 0.4, 0.48, null]}, "highest_power_factor_over_relaxation_time_1e10_W_per_m_K2_s": {"300 K": 2.8, "600 K": 9.1, "900 K": 18}, "doping_at_that_power_factor_per_cm3": {"300 K": 1e+19, "600 K": 1e+20, "900 K": 3e+20}, "seebeck_coefficient_at_that_power_factor_microvolt_per_K": {"300 K": 137, "600 K": 100, "900 K": 104}, "gap_of_these_bands_eV": 0.74}, "ground_state": {"method": "r²SCAN+rVV10", "program": "dft", "energy_above_hull_meV_per_atom": 13, "magnetic_order": "none"}, "notes_on_the_results": {"notes": ["The bands are r²SCAN's, corrected by a fit to HSE06's own levels at 48 k-points. Near the edges the fit misses a point that is left out of it by about 1 meV, on average.", "The bands have a gap of 0.74 eV, against a gap of 0.44 eV in r²SCAN with spin–orbit coupling.", "Within 0.3 eV of their top, the valence bands have maxima at Γ (one valley).", "The undoped crystal's own electrons and holes change the coefficient by 10 μV/K or more up to 10¹⁸ per cm³ at 900 K, and the second set's often at heavier doping and lower temperature too. Those values hang on the gap, and on giving electrons and holes the same relaxation time.", "The undoped values hang on the gap, and the coefficient above all on the assumption that electrons and holes have the same relaxation time. At 600 and 900 K they hold only for a perfect crystal, since a real one's defects can outnumber so few carriers. At 300 K the gap is too wide for the sums to give them.", "A null Seebeck coefficient at one doping is where the Fermi level would lie over 0.5 eV beyond the gap, which wasn't calculated."]}, "run_times": {"this_property": ["r²SCAN single point, 2 runs (4 atoms): 6 s (108 k-points) and 8 s (392 k-points) on 4 vCPUs (AMD EPYC).", "r²SCAN single point with band energies, 4 runs (4 atoms, 196 k-points): from 7 s (bands at 21 k-points) to 24 s (bands at 150 k-points) on 4 vCPUs (AMD EPYC), summing to 47 s.", "r²SCAN+SOC single point with band energies, 4 runs (4 atoms, 196 k-points): from 15 s (bands at 10 k-points) to 25 s (bands at 46 k-points) on 4 vCPUs (AMD EPYC), summing to 84 s.", "r²SCAN+SOC single point with band energies (4 atoms, 196 k-points, bands at 62 k-points): 13 s on 16 vCPUs (AMD EPYC).", "Gaussian-process model of a hybrid's correction to the bands, 3 runs: 1 s each on 4 vCPUs (Intel Xeon), summing to 3 s.", "HSE06+SOC single point with band energies, 2 runs (4 atoms, 64 k-points, light settings): 76 s (bands at 17 k-points) and 99 s (bands at 21 k-points) on 16 vCPUs (AMD EPYC).", "BoltzTraP2, band interpolation and Boltzmann transport (4 atoms, 10 bands, 157 irreducible k-points): 13 s on 4 vCPUs (Intel Xeon).", "BoltzTraP2, band interpolation and search for valleys (4 atoms, 10 bands, 157 irreducible k-points): 14 s on 4 vCPUs (Intel Xeon).", "Together these used 62 vCPU-minutes."]}}